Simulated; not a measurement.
{"formula": "Eu3N2Cl", "space_group": "P6_3/mmc", "property": "magnetic ground state among collinear orders", "method": {"name": "r²SCAN", "program": "dft", "known_error": "On compounds whose moments are Eu's in our tests, it told rightly whether a magnet has a net moment or is an antiferromagnet in 40 of 65, gave a net moment to 25 of the 51 antiferromagnets, and gave moments to all 6 that have no magnetic order. Its competing phases and elements may have used any of our builds. Put on one zero, their energies agreed within 0.13 meV per atom in nine of ten, but about one magnetic run in fifty ended in another state."}, "notes": ["The moments are spins alone, and a site's is that within a sphere whose radius is about 0.4 of its atom's shortest bond.", "A label such as Eu1 counts that element's sites, in the structure's order.", "The polarisation is averaged over about 0.1 eV.", "r²SCAN can make the volume of a compound of divalent Eu 5% too small.", "r²SCAN can choose the wrong magnetic order in a metal."], "caution": "Some of these results are doubtful; see the notes after them.", "structure": {"cell": {"a": 3.666, "c": 20.005}, "sites": [["Eu", "2a", 0, 0, 0], ["Eu", "4f", "1/3", "2/3", 0.1396], ["N", "4f", "1/3", "2/3", 0.5789], ["Cl", "2b", 0, 0, 0.25]], "relaxed_in": "r²SCAN", "starting_structure": "a guess, made by putting other elements into another crystal's structure, and relaxing or resizing it with learned potentials"}, "values": {"magnetic_order": "ferromagnetic", "kind_of_order_is_decided_in_this_method": false, "net_moment_μB_per_formula_unit": 20.0, "magnetisation_T": 2.0, "site_moments_μB": {"Eu1": 6.47, "Eu2": 6.5, "N": -0.24}, "spin_polarisation_at_fermi_level_percent": 100, "whole_band_gap_of_the_insulating_spin_eV": 2.34, "list_of_orders": [{"order": "parallel spins", "energy_meV_per_magnetic_atom": 0}, {"order": "spins opposed in none of the Eu1–Eu2 pairs at 3.50 Å, all of the Eu2–Eu2 pairs at 4.42 Å, none of the Eu1–Eu2 pairs at 5.07 Å, all of the Eu2–Eu2 pairs at 5.74 Å and none at 5.97 Å", "energy_meV_per_magnetic_atom": 3.3}, {"order": "spins opposed in 1/4 of the Eu1–Eu2 pairs at 3.50 Å, half of the Eu2–Eu2 pairs at 4.42 Å, 1/4 of the Eu1–Eu2 pairs at 5.07 Å, half of the Eu2–Eu2 pairs at 5.74 Å and half at 5.97 Å", "energy_meV_per_magnetic_atom": 13.4}, {"order": "spins opposed in 1/3 of the Eu1–Eu2 pairs at 3.50 Å, none of the Eu2–Eu2 pairs at 4.42 Å, all of the Eu1–Eu2 pairs at 5.07 Å, 2/3 of the Eu2–Eu2 pairs at 5.74 Å and 2/3 at 5.97 Å", "energy_meV_per_magnetic_atom": 49}]}, "ground_state": {"method": "r²SCAN", "program": "dft", "energy_above_hull_meV_per_atom": 0}, "notes_on_the_results": {"notes": ["By their coarse meshes of k-points, the list's energies can be several meV off.", "The magnetic order is undecided, since the lowest states are too close to rank with confidence. One of them has opposed spins and no net moment, and the values are for another. The pairs that N bridges at over 140° are Eu–N–Eu at 5.07 Å (173°).", "This is the lowest state found from 20 collinear starts. The list's distances and energies, per Eu, are from rougher runs with fewer k-points, on the structure relaxed from parallel spins. With the full k-points, and relaxed only where that promised a gain, the best other state lies 3.3 meV per Eu higher. The list leaves out further states, from +23 up.", "It is a half-metal, with its gap in the minority spin. r²SCAN puts europium's filled 4f states too high, which often closes a gap, and then makes its magnetic order and spin polarisation unreliable. In that functional the crystal's electrons nearly fill whole bands, so the real one may well be a semiconductor."]}}